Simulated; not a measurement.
{"what": "One Ar atom of 50 eV hits bare TiN(100), at 55° from the normal, as an ion from a plasma would", "aimed_at": "point 1 of an evenly scattered sequence, travelling at 198° from the x axis", "series": "Other records change one of the energy, the projectile, the angle, the aim and the surface.", "method": "Born–Oppenheimer dynamics on r²SCAN forces from plane-wave PAW DFT in VASP, at a cutoff of 400 eV, with the PAW files Ti_sv_GW, N_GW_new and Ar_GW, the Γ point, Gaussian smearing of 0.2 eV and no dipole correction. Our script moved the atoms by velocity Verlet, with a varying time step. The slab was relaxed in r²SCAN, to forces of 0.03 eV/Å, and starts at rest, with no thermal or zero-point motion. The Ar arrives as a neutral atom with 50 eV far from the surface, and stands for an ion that has been neutralised on its way in. The atoms at the slab's back are on weak springs, with friction and a mass of at least 16 daltons, so that they take up the shock as a deep solid would. Atoms over 5.3 Å to the side of the first contact have a weaker friction, which takes up what would have spread sideways, unless the projectile has touched them or they're off their sites. Spin-polarised states are tried as atoms come loose, but only for H and for those with two or more unpaired electrons when free, and not always for fast ones, which can be taken out from 1 Å beyond a bond's length. If a trial's state is lower, and the atom or group that gains the moment is loose, that gets the difference back as motion, having been pulled back by too high a state. Otherwise the difference is lost. Whatever comes clear of the slab is taken out of the cell, and its energy is corrected for the rest of its way by calculating it and the slab apart. The run ends 60 fs after the last atom had 1 eV or was on its way out, or at a limit of time or steps. It goes on for up to 510 fs after the hardest collision while a halogen, or a projectile heavier than He, is driven in and most of the energy is potential, since it may then rebound. If a bond has changed, an atom other than H is over 2 Å from its place, or the slab has gained or lost an atom, it's then relaxed with its back held, which is a sudden quench.", "surface": "The slab was cut from the bulk crystal, with 4 atomic layers. The lowest 2 are held at the bulk's places. For this impact it was repeated sideways, to 2.5 times the area and thickened by 2.1 Å of its crystal. The cell is Ti₁₀₀N₁₀₀, over 178 Å², and 8.5 Å thick. Here only 40 atoms count as its back, and the rest are free.", "known_errors": "This is one trajectory, and no yield or mean. The first collision changes smoothly with the aim and the energy, but what leaves and what damage stays can change wholly with a shift of a few tenths of an Å, as a real surface's vibrations would bring. The surface is undamaged, where one under a plasma is soon disordered. The electrons stay in their ground state, so an ion's neutralisation energy and any heating of the electrons are left out. The usual cells' sizes and frictions were tested with the learned potential NEP89 and a ZBL repulsion, on 780 impacts of Ar at 25 to 75 eV on 13 surfaces, against cells of about 800 to 1,500 atoms, which for the amorphous ones were wider but no deeper. The projectile's fate was the same in 97%, and the energy that it kept differed by a mean 0.4% of the impact's. Where either cell lost an atom off its top, both lost as many in about 70%. The counts of broken bonds differed by 28% of their mean. This sort of impact hasn't been checked against measurements.", "depths": "Depths count down from the host's top, which is the highest atom of its own elements in the slab at rest, outside any loose molecule, and are negative above that. Bonds are judged by distance.", "first_atoms_near_the_line_of_flight_in_r²SCAN": [{"atom": "N", "depth_Å": 0.0, "off_the_line_by_Å": 1.0, "bonded_to": "5 Ti", "its_shortest_bond_Å": 2.12, "Bader_charge_e": -1.77}, {"atom": "Ti", "depth_Å": 0.18, "off_the_line_by_Å": 0.68, "bonded_to": "5 N", "its_shortest_bond_Å": 1.99, "Bader_charge_e": 1.83}, {"atom": "N", "depth_Å": 0.0, "off_the_line_by_Å": 1.43, "bonded_to": "5 Ti", "its_shortest_bond_Å": 2.12, "Bader_charge_e": -1.77}, {"atom": "N", "depth_Å": 2.16, "off_the_line_by_Å": 1.76, "bonded_to": "6 Ti", "its_shortest_bond_Å": 1.99, "Bader_charge_e": -1.83}], "outcome_in_r²SCAN": "The Ar is reflected, and keeps 25.20 eV (50.4% of its energy). Nothing else leaves within 347 fs. No bond is left broken or new.", "the_trajectory_in_r²SCAN": {"fs": 347, "steps": 195, "the_projectile's_greatest_depth_Å": -1.03, "its_closest_approaches_Å": {"N": 1.6, "Ti": 1.64}, "what_came_clear": [{"what": "Ar", "through": "the top", "clear_after_fs": 99, "kinetic_energy_far_away_eV": 25.2, "degrees_from_the_normal": 54, "turned_by_degrees": 72, "cost_of_the_rest_of_its_way_when_taken_out_eV": 0.02}], "greatest_kinetic_energy_of_one_of_the_slab's_atoms_eV": {"Ti": {"in_the_trajectory": 7.35, "from_a_head-on_collision_of_two_free_atoms": 49.59}, "N": {"in_the_trajectory": 6.52, "from_a_head-on_collision_of_two_free_atoms": 38.44}}, "where_the_energy_is_at_the_end_eV": {"the_motion_of_all_that_left": 25.2, "the_motion_of_all_that_stayed": 6.15, "potential_energy": 6.08, "taken_up_by_friction": 12.2, "lost_by_the_total's_error": 0.37}, "some_steps": {"columns": ["fs", "the projectile's depth, Å", "its kinetic energy, eV", "its nearest atom, Å", "the slab's kinetic energy, eV", "the potential energy, eV"], "rows": [[0.8, -4.03, 50.02, "N 4.23", 0.0, -0.03], [5.0, -3.66, 50.02, "N 3.91", 0.0, -0.04], [9.2, -3.29, 49.99, "N 3.58", 0.0, -0.04], [13.4, -2.91, 49.93, "Ti 3.18", 0.0, -0.01], [17.6, -2.54, 49.78, "Ti 2.79", 0.0, 0.12], [21.8, -2.17, 49.12, "Ti 2.52", 0.01, 0.77], [26.0, -1.81, 46.45, "N 2.01", 0.13, 3.32], [30.5, -1.48, 39.73, "N 1.65", 1.63, 8.58], [44.7, -1.03, 23.01, "Ti 1.64", 8.62, 18.3], [59.2, -1.66, 24.37, "N 2.44", 12.79, 12.73], [76.9, -2.79, 25.24, "Ti 3.06", 9.21, 15.0], [94.6, -3.93, 25.23, "N 4.12", 10.06, 13.38], [135.0, null, null, null, 11.9, 9.42], [344.4, null, null, null, 6.22, 6.1]]}}, "the_hardest_collision": {"about": "The step with the greatest force on the projectile, before anything had left. Its potential energy counts from the slab at rest and the projectile far away, and is a single point in each method on r²SCAN's structures. ", "fs": 44.7, "depth_Å": -1.03, "nearest_atom": "Ti", "distance_Å": 1.64, "r²SCAN_force_eV_per_Å": 36.2, "the_projectile's_kinetic_energy_eV": 23.01, "potential_energy_eV": {"r²SCAN": 18.27, "r²SCAN+rVV10": 18.05, "PBEsol": 17.2, "RPBE": 18.94}, "the_methods'_spread": "1.74 eV, which is 3% of the impact's energy"}, "starting_structure": {"about": "36 atoms at and beneath the first contact, relaxed in r²SCAN. All places are in Cartesian Å, with x and y from the aim, and z from the host's top. The line of flight crosses x = y = 0 at z = 1.98.", "cell": [[12.673, 4.224, 0.0], [-4.224, 12.673, 0.0], [0.0, 0.0, 22.5]], "atoms": ["N 1.08 1.80 0.00", "N 3.19 -0.31 0.00", "N -1.04 -0.31 0.00", "N 1.08 -2.43 0.00", "N 3.19 3.91 0.00", "N -1.04 3.91 0.00", "N 5.30 1.80 0.00", "N -3.15 1.80 0.00", "Ti 1.08 -0.31 -0.18", "Ti 3.19 1.80 -0.18", "Ti -1.04 1.80 -0.18", "Ti 3.19 -2.43 -0.18", "Ti 1.08 3.91 -0.18", "Ti -1.04 -2.43 -0.18", "Ti 5.30 -0.31 -0.18", "Ti -3.15 -0.31 -0.18", "N 1.08 -0.31 -2.16", "N 3.19 1.80 -2.16", "N -1.04 1.80 -2.16", "N 3.19 -2.43 -2.16", "N 1.08 3.91 -2.16", "N -1.04 -2.43 -2.16", "N 5.30 -0.31 -2.16", "N -3.15 -0.31 -2.16", "Ti 1.08 1.80 -2.18", "Ti 3.19 -0.31 -2.18", "Ti -1.04 -0.31 -2.18", "Ti 1.08 -2.43 -2.18", "Ti 3.19 3.91 -2.18", "Ti -1.04 3.91 -2.18", "Ti 5.30 1.80 -2.18", "Ti 1.08 -0.31 -4.26", "Ti 3.19 1.80 -4.26", "N 1.08 1.80 -4.28", "N 3.19 -0.31 -4.28", "N -1.04 -0.31 -4.28"]}, "run_times": ["r²SCAN relaxation in VASP, 2 runs (200 atoms): 3,911 to 8,617 s each on 32 vCPUs (AMD EPYC).", "single points of a free atom or molecule in VASP, in several spin states (r²SCAN) (1 atoms): 32 s on 16 vCPUs (AMD EPYC).", "a leg of a r²SCAN trajectory in VASP, 6 runs (201 atoms): 9,601 to 12,416 s each on 32 vCPUs (AMD EPYC, Intel Xeon).", "single points in VASP (r²SCAN, r²SCAN+rVV10, PBEsol, RPBE), 2 runs (200 to 201 atoms): 2,329 to 2,619 s each on 32 vCPUs (AMD EPYC, Intel Xeon).", "single points of a free atom or molecule in VASP, in several spin states (r²SCAN, r²SCAN+rVV10, PBEsol, RPBE) (1 atoms): 54 s on 16 vCPUs (AMD EPYC).", "r²SCAN single point in VASP, with Bader's charges by critic2 (200 atoms): 1,158 s on 32 vCPUs (AMD EPYC)."]}